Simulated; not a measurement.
{"property": "nucleation of a metal on a surface: a small cluster", "metal": "W", "atoms": 3, "substrate": "Si(100)-(2×1), with one Cl on each dimer atom", "series": ["W clusters on Si(100)-(2×1), with one Cl on each dimer atom, by the number of atoms", "Clusters of 3 atoms on Si(100)-(2×1), with one Cl on each dimer atom, by the metal", "Clusters of 3 W atoms, by the substrate"], "slab": "The slab was cut from the bulk crystal, with 7 atomic layers and an H-capped back. The lowest 2 layers and their H are held. Its cell has 80 atoms.", "method": "Plane-wave PAW DFT, with a dipole correction, a 2×2 k-mesh shifted off Γ and 0.03 eV of Gaussian smearing, from which the energies are extrapolated to none. r²SCAN+rVV10 (cutoff 510 eV) chose the structures. PBEsol (510 eV) and rev-vdW-DF2 (510 eV) relaxed those again wherever they give a value, with no wider search. All are on r²SCAN+rVV10's lattice. In the DFT code each final energy had a search for lower electronic states with collinear spins, which doesn't try every magnetic order. There is no spin–orbit, zero-point or thermal term, and no vibrations were calculated. The free atom is in each method's lowest state, which needn't be the real atom's.", "search": "The learned potentials PET-MAD-S v1.6.0 and PET-OMat-S v1.0.0 (with D3) and a third one relaxed 594 random, grown and altered starts, some of them as deep as the lone adatom, and any that split or came within 4.3 Å of its periodic image was dropped. r²SCAN+rVV10 at 450 eV on a 1×1 k-mesh shifted off Γ began to relax 12 of their low structures, and went on with 3, of which 1 had the full settings. A potential also chose some of the relaxations' steps, but every structure here ends on DFT's own forces (at most 0.06 eV/Å, or 0.08 in the other relaxed methods). The lone adatom was relaxed from a structure that another search had found.", "definitions": "On the learned potentials most of this metal's clusters break bonds of this surface, so flat and heaped ones aren't compared. The energies are of the lowest structure that was met by relaxing clusters onto the surface, and include any reaction, so the binding against free atoms is only a lower bound. A positive binding is a gain.", "known_errors": "This method missed our own marks against measurements. In r²SCAN+rVV10, dimers' binding on metals had a median error of 47% (0.09 eV; always guessing the measured median gives 34%), too strong in 6 of 14, with the right sign in 10 of 11 changes over 0.1 eV. Lone atoms' binding, nearly all on metals, had a median error of 26% (0.53 eV; always guessing the measured median gives 15%), too strong in 21 of 26, with the right sign in 48 of 62 changes over 0.1 eV. Whether the flat cluster of six is the lower gave the observed wetting in 50 of 59 pairs, and wrongly said 'wets' in 9 and 'does not wet' in 0, while guessing that metals alone are wetted gets 50. No nitride, silica or passivated face was among these. A search of twice the effort from another seed, on 5 random pairs of this sort, ended over 0.1 eV lower for 3 of 10 structures and as much higher for 1 (by at most 0.6 eV, or 4% of that one's binding against free atoms).", "doubts": ["Some of these results are doubtful; see the notes after them."], "energies_eV": {"binding per atom, against lone adatoms": {"r²SCAN+rVV10": 1.16, "PBEsol": 0.89, "rev-vdW-DF2": 1.29}, "energy per atom over the bulk metal": {"r²SCAN+rVV10": 2.08, "PBEsol": 1.94, "rev-vdW-DF2": 1.94}, "binding per atom, against free atoms": {"r²SCAN+rVV10": 6.27, "PBEsol": 7.2, "rev-vdW-DF2": 6.79}}, "agreement_on_the_sign": {"binding per atom, against lone adatoms": "all 3 methods agree"}, "structures_in_r²SCAN+rVV10": {"surface_cell_ang": [[10.87, 0.0], [0.0, 10.87]], "lowest": {"shape": "planar", "distances_between_neighbours_ang": [2.41, 2.52, 2.52], "each_atom's_nearest_in_the_slab_ang": ["Cl 2.27, Cl 2.50, Si 2.52, Si 2.55", "Cl 2.22", "Cl 2.27, Cl 2.50, Si 2.52, Si 2.55"], "heights_over_the_clean_slab's_highest_atom_but_H_ang": [0.16, -0.54, 0.16], "slab_bonds_parted": {"Cl–Si": 4}, "largest_move_of_a_slab_atom_but_H_ang": 3.15, "atoms'_Hirshfeld_moments_muB": [0.0, 0.0, 0.0], "moment_of_the_cell_muB": 0.0, "highest_filled_and_lowest_empty_level_on_the_mesh_from_the_vacuum_eV": [-5.82, -5.24], "binding_within_the_cluster_lifted_off_and_frozen_eV": 7.03, "binding_of_that_frozen_cluster_to_the_slab_eV": 11.78, "distance_to_its_periodic_image_ang": 8.6, "atoms_from_its_middle_ang": ["W -0.36 -1.35 0.23", "W -0.99 0.99 -0.47", "W 1.35 0.36 0.23"], "nearest_slab_atoms_ang": ["Cl -1.94 1.94 1.30", "Cl 1.74 1.37 2.23", "Cl -1.37 -1.74 2.23", "Cl 1.86 -1.86 1.27", "Si 2.69 -0.11 -1.84", "Si 0.11 -2.69 -1.84", "Si 1.02 1.66 -1.94", "Si -1.66 -1.02 -1.94", "Si -0.85 0.85 -3.14"]}}, "lone_adatom": {"binding_against_the_free_atom_eV": {"r²SCAN+rVV10": 5.11, "PBEsol": 6.31, "rev-vdW-DF2": 5.51}, "in_r²SCAN+rVV10": {"each_atom's_nearest_in_the_slab_ang": ["Si 2.35, Si 2.35, Si 2.36, Si 2.36"], "heights_over_the_clean_slab's_highest_atom_but_H_ang": [-3.32], "slab_bonds_parted": {"Si–Si": 1}, "largest_move_of_a_slab_atom_but_H_ang": 0.55, "bader_charge_e": -0.15, "atoms'_Hirshfeld_moments_muB": [0.0], "moment_of_the_cell_muB": 0.0, "highest_filled_and_lowest_empty_level_on_the_mesh_from_the_vacuum_eV": [-5.38, -4.94]}}, "free_atom's_unpaired_electrons": {"r²SCAN+rVV10": 6.0, "PBEsol": 6.0, "rev-vdW-DF2": 6.0, "HSE06+D3(BJ)": 6.0}, "bulk_metal_cohesive_energy_eV": {"r²SCAN+rVV10": 8.35, "PBEsol": 9.14, "rev-vdW-DF2": 8.73}, "clean_slab_in_r²SCAN+rVV10": {"band_edges_from_the_vacuum_on_a_2x2_mesh_through_Gamma_eV": [-6.15, -4.9]}, "other_runs": "Those of the lone adatom, the clean slab and the other references are in this pair's record of two atoms, and each smaller cluster's in its own.", "notes_on_the_results": {"doubts": ["The lone adatom lies 3.3 Å below the slab's highest atom but H, and so in the surface or a hollow of it.", "In r²SCAN+rVV10 the lone adatom has sunk into the surface, while 3 of the 3 atoms of the cluster that the energies use lie over 1.5 Å higher. So its bindings against lone adatoms include the cost of bringing those up, and don't say how atoms bind when they meet on top of the surface.", "On the learned potentials, bonds of the slab parted under 84% of the clusters of four that were let down on it. Such structures are many, so a lower one may well have been missed, for the lone adatom too."]}, "run_times": ["relaxations with a learned potential, and not DFT, 2 runs (83 atoms): 17 to 18 s each on one shared H100.", "search for a cluster's structures on the learned potential PET-MAD-S v1.6.0 (83 atoms): 1,174 s on 8 vCPUs (AMD EPYC).", "search for a cluster's structures on the learned potential PET-OMat-S v1.0.0 (83 atoms): 1,008 s on 8 vCPUs (AMD EPYC).", "r²SCAN+rVV10 points of a first look at a cluster, in the DFT code, 6 runs (83 atoms): 289 to 491 s each on 8 vCPUs (Intel Xeon).", "r²SCAN+rVV10 points of a first look at a cluster (first steps chosen on PET-MAD-S v1.6.0, corrected to them), in the DFT code (83 atoms): 477 s on 8 vCPUs (Intel Xeon).", "r²SCAN+rVV10 points of a first look at a cluster (first steps chosen on PET-OMat-S v1.0.0, corrected to them), in the DFT code (83 atoms): 329 s on 8 vCPUs (AMD EPYC 9755).", "r²SCAN+rVV10 points that relax a cluster (first steps chosen on PET-OMat-S v1.0.0, corrected to them), in the DFT code (83 atoms): 65 s on 8 vCPUs (Intel Xeon).", "r²SCAN+rVV10 points that relax a cluster (first steps chosen on PET-MAD-S v1.6.0, corrected to them), in the DFT code (83 atoms): 191 s on 8 vCPUs (Intel Xeon).", "r²SCAN+rVV10 points that relax a cluster, in the DFT code (83 atoms): 21 s on 8 vCPUs (AMD EPYC).", "r²SCAN+rVV10 points that relax a cluster, with the search for lower states (first steps chosen on PET-OMat-S v1.0.0, corrected to them), in the DFT code (83 atoms): 341 s on 16 vCPUs (Intel Xeon).", "search for a cluster's structures at the lone adatom's depth, on the learned potential PET-MAD-S v1.6.0 (83 atoms): 109 s on 16 vCPUs (Intel Xeon).", "search for a cluster's structures at the lone adatom's depth, on the learned potential PET-OMat-S v1.0.0 (83 atoms): 131 s on 16 vCPUs (AMD EPYC).", "r²SCAN+rVV10 points of a first look at a cluster (first steps chosen on PET-MAD-S v1.6.0, corrected to them), in the DFT code, 2 runs (83 atoms): 21 to 27 s each on one H100.", "r²SCAN+rVV10 points of a first look at a cluster (first steps chosen on PET-OMat-S v1.0.0, corrected to them), in the DFT code, 2 runs (83 atoms): 25 to 28 s each on one H100.", "PBEsol points that relax a cluster, with the search for lower states (first steps chosen on PET-OMat-S v1.0.0, corrected to them), in the DFT code (83 atoms): 97 s on 16 vCPUs (AMD EPYC).", "rev-vdW-DF2 points that relax a cluster, with the search for lower states (first steps chosen on PET-OMat-S v1.0.0, corrected to them), in the DFT code (83 atoms): 306 s on 16 vCPUs (Intel Xeon).", "r²SCAN+rVV10 single points of a cluster lifted off its slab, with the search for lower states, in the DFT code (3 atoms): 345 s on 8 vCPUs (AMD EPYC)."]}